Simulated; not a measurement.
{"subject": "Diffusion of H as an interstitial, at charge -1, along the Σ13 (510)[001] symmetric tilt boundary of Si (diamond)", "series": ["Interstitials diffusing along the Σ13 (510)[001] symmetric tilt boundary of Si (diamond), in which the moving element or its charge changes", "Diffusion of H as an interstitial, at charge -1, along grain boundaries of Si (diamond), in which the boundary changes"], "method": "Plane-wave PAW r²SCAN, at a cutoff of 510 eV, with no spin–orbit coupling, zero-point energy, tunnelling or entropy. The periodic cell has 232 sites and one defect, 10.9 Å from its images. Its size is fixed, as are the atoms at its second boundary, 15.7 Å away. The perfect crystal's cell has 216 sites, and meshes that are about as dense. A learned potential proposed the defect's forms and the hops between them, some of several atoms at once, within about 4.5 Å of the boundary. An optimiser of ours then relaxed on r²SCAN's forces the forms that might be lowest, and the forms and saddles of the lowest routes, aiming at 0.03 eV/Å, on 4 k-points and with a Gaussian smearing of 0.01 eV. Those runs had no spin. Hops in which atoms pass from site to site in a ring round the cell were left out. Each relaxed hop was traced from end to end, in steps that move no atom by more than about 0.7 Å, so a short one may have no points but its ends and its top. No frequencies were calculated. Each energy is a single point on 4 k-points, with a search for lower electronic states, extrapolated from a smearing of 0.01 eV. In the hybrids that search is the program's lighter one. The other methods are such single points on r²SCAN's deciding structures, on 4 k-points, scaled to their own volume of Si: HSE06 (480 eV, lengths × 0.999), DD-PBE0 (480 eV, lengths × 1.0024) and PBEsol (480 eV, lengths × 0.9978). Lengths, charges and moments are r²SCAN's. DD-PBE0 is a dielectric-dependent hybrid, whose share of exact exchange, 0.085, is one over r²SCAN's electronic permittivity of the host. The cell's charge is fixed, on a uniform background, with no correction for its images. Levels are means over the k-points, counted from the perfect crystal's valence edge. One with little share near the defect is the host's. The cell's charge bends the bands, and so shifts them by tenths of an eV or more. A route is a chain of hops that carries H on without end, at least partly along the named direction, and its migration barrier is its highest point over that defect's lowest form. Each migration barrier counts from the lowest state in its own cell, so where the boundary binds the mover it can have a higher one than the crystal and still carry more.", "known_errors": "In random cases with a gap, a second search, twice as hard and on another potential, changed the easiest direction's value by 0.14 eV on average (10% of the mean value), and by over 0.1 eV in 2 of 12, and the other direction's by 0.05 eV on average (3% of the mean value), and by over 0.1 eV in 1 of 10. In tests, mostly of metals' grain boundaries, a new search in a cell of about twice the area changed the easiest direction's value by 0.15 eV on average (8% of the mean value), and by over 0.1 eV in 7 of 12, and the other direction's by 0.13 eV on average (6% of the mean value), and by over 0.1 eV in 3 of 11. One ordered boundary or interface at 0 K isn't a real one, which is more disordered and has many routes.", "lab_check": "Too few measurements could be compared to pass or fail our migration barriers in semiconductors. The mean error of r²SCAN was 1.39 eV for 5 activation energies of guests in polycrystalline Si, two of them of one guest (51% of their size, with 4 of ours too low). A dopant's measured one includes the cost of forming the defect that carries it, which a migration barrier doesn't. Counted instead from the dopant on its site, as we did only afterwards, As's two values are 30 and 33% too low.", "clean_boundary": {"method": "r²SCAN", "crystal": "diamond", "sigma": 13, "disorientation_deg": 22.62, "energy_J_m2": 0.705, "excess_volume_A": 0.25, "work_of_separation_J_m2": 2.79, "roomiest_hole_radius_A": 2.68, "roomiest_hole_radius_in_the_bulk_A": 2.36, "repeat_in_coincidence_cells": 1, "found_by": "A search of 2,244 trials on interatomic potentials, ranked by the learned PET-MAD, varied the grains' slide, the boundary's number of atoms and its repeat, at the crystal's composition. r²SCAN relaxed the lowest candidates, and this is the lowest of those that ended soundly, or the simplest that ties with it. Another form lies within 3% of its energy.", "parted_faces": "That work of separation is to the faces that its cut leaves. "}, "gap_of_the_perfect_crystal_eV": {"r²SCAN": 0.77, "HSE06": 1.14, "DD-PBE0": 0.99, "PBEsol": 0.47}, "in_the_perfect_crystal": [{"defect": "H as an interstitial", "searched": {"PET-MAD": {"starts": 51, "forms": 2, "paths": 15}, "r²SCAN": {"forms": 2, "paths": 2}}, "forms": [{"form": "A", "H": {"neighbours_A": {"Si": [1.7]}, "next_atom_beyond_those_A": 2.48, "Voronoi_volume_A3": 13.9, "Bader_charge_e": -0.56}, "levels": {"r²SCAN": {"highest_filled": {"eV": 0.11, "share_near_the_defect": 0.4}, "lowest_empty": {"eV": 0.98, "share_near_the_defect": 0.03}}, "HSE06": {"highest_filled": {"eV": 0.19, "share_near_the_defect": 0.42}, "lowest_empty": {"eV": 1.35, "share_near_the_defect": 0.03}}}, "over_the_lowest_form_eV": {"r²SCAN": 0.0}}], "main_hops": [{"hop": 1, "between_forms": ["A", "A"], "atoms_that_move_A": [["H", 0.55]], "H_at_the_top": {"neighbours_A": {"Si": [2.02, 2.03]}, "next_atom_beyond_those_A": 2.52, "Voronoi_volume_A3": 13.9, "Bader_charge_e": -0.43}, "levels": {"r²SCAN": {"highest_filled": {"eV": 0.02, "share_near_the_defect": 0.43}, "lowest_empty": {"eV": 0.98, "share_near_the_defect": 0.03}}}, "top_over_its_two_ends_eV": {"r²SCAN": [0.06, 0.06]}, "top_over_the_lowest_form_eV": {"r²SCAN": 0.06}}, {"hop": 2, "between_forms": ["A", "A"], "atoms_that_move_A": [["H", 3.03]], "H_at_the_top": {"neighbours_A": {"Si": [2.21, 2.23, 2.24, 2.25, 2.27, 2.28]}, "next_atom_beyond_those_A": 3.5, "Voronoi_volume_A3": 14.4, "Bader_charge_e": -0.37}, "levels": {"r²SCAN": {"highest_filled": {"eV": 0.4, "share_near_the_defect": 0.5}, "lowest_empty": {"eV": 0.98, "share_near_the_defect": 0.06}}, "HSE06": {"highest_filled": {"eV": 0.53, "share_near_the_defect": 0.52}, "lowest_empty": {"eV": 1.35, "share_near_the_defect": 0.05}}}, "top_over_its_two_ends_eV": {"r²SCAN": [0.42, 0.42]}, "top_over_the_lowest_form_eV": {"r²SCAN": 0.42}}], "lowest_route_in_any_direction": {"hops_in_a_repeat": 4, "repeat_A": 3.85, "highest_hop": 2, "migration_barrier_eV": {"r²SCAN": 0.42, "HSE06": 0.46, "DD-PBE0": 0.42, "PBEsol": 0.34}}}], "at_the_boundary": [{"defect": "H as an interstitial", "searched": {"PET-MAD": {"starts": 170, "forms": 60, "paths": 324}, "r²SCAN": {"forms": 52, "paths": 11, "further_tops_looked_at": 31}}, "forms": [{"form": "A", "H": {"height_A": 3.1, "neighbours_A": {"Si": [1.55]}, "next_atom_beyond_those_A": 2.65, "Voronoi_volume_A3": 16.8, "Bader_charge_e": -0.67}, "levels": {"r²SCAN": {"highest_filled": {"eV": 0.07, "share_near_the_defect": 0.24}, "lowest_empty": {"eV": 0.92, "share_near_the_defect": 0.0}}, "HSE06": {"highest_filled": {"eV": 0.14, "share_near_the_defect": 0.24}, "lowest_empty": {"eV": 1.28, "share_near_the_defect": 0.0}}}, "over_the_lowest_form_eV": {"r²SCAN": 0.0}}, {"form": "B", "H": {"height_A": 0.96, "neighbours_A": {"Si": [1.61]}, "next_atom_beyond_those_A": 2.53, "Voronoi_volume_A3": 16.8}, "levels": {"r²SCAN": {"highest_filled": {"eV": 0.22, "share_near_the_defect": 0.35}, "lowest_empty": {"eV": 0.93, "share_near_the_defect": 0.0}}, "HSE06": {"highest_filled": {"eV": 0.29, "share_near_the_defect": 0.36}, "lowest_empty": {"eV": 1.29, "share_near_the_defect": 0.0}}}, "over_the_lowest_form_eV": {"r²SCAN": 0.03}}, {"form": "C", "H": {"height_A": 0.15, "neighbours_A": {"Si": [1.61]}, "next_atom_beyond_those_A": 2.49, "Voronoi_volume_A3": 16.0, "Bader_charge_e": -0.62}, "levels": {"r²SCAN": {"highest_filled": {"eV": 0.15, "share_near_the_defect": 0.38}, "lowest_empty": {"eV": 0.92, "share_near_the_defect": 0.0}}}, "over_the_lowest_form_eV": {"r²SCAN": 0.09}}, {"form": "D", "H": {"height_A": 1.17, "neighbours_A": {"Si": [1.59]}, "next_atom_beyond_those_A": 2.36, "Voronoi_volume_A3": 15.5, "Bader_charge_e": -0.63}, "levels": {"r²SCAN": {"highest_filled": {"eV": 0.3, "share_near_the_defect": 0.38}, "lowest_empty": {"eV": 0.93, "share_near_the_defect": 0.0}}}, "over_the_lowest_form_eV": {"r²SCAN": 0.17}}, {"form": "E", "H": {"height_A": 0.43, "neighbours_A": {"Si": [1.61]}, "next_atom_beyond_those_A": 2.43, "Voronoi_volume_A3": 14.8}, "levels": {"r²SCAN": {"highest_filled": {"eV": 0.25, "share_near_the_defect": 0.41}, "lowest_empty": {"eV": 0.92, "share_near_the_defect": 0.0}}}, "over_the_lowest_form_eV": {"r²SCAN": 0.24}}, {"form": "F", "H": {"height_A": 2.29, "neighbours_A": {"Si": [1.61]}, "next_atom_beyond_those_A": 2.52, "Voronoi_volume_A3": 17.2, "Bader_charge_e": -0.62}, "levels": {"r²SCAN": {"highest_filled": {"eV": 0.26, "share_near_the_defect": 0.4}, "lowest_empty": {"eV": 0.93, "share_near_the_defect": 0.01}}}, "over_the_lowest_form_eV": {"r²SCAN": 0.26}}, {"form": "G", "H": {"height_A": 0.33, "neighbours_A": {"Si": [1.67, 1.75]}, "next_atom_beyond_those_A": 2.99, "Voronoi_volume_A3": 19.9, "moment_muB": -0.02}, "levels": {"r²SCAN": {"highest_filled": {"eV": 1.0, "share_near_the_defect": 0.01}, "lowest_empty": {"eV": 1.01, "share_near_the_defect": 0.02}, "cell_moment_muB": -0.89}}, "over_the_lowest_form_eV": {"r²SCAN": 0.26}}, {"form": "H", "H": {"height_A": 0.85, "neighbours_A": {"Si": [1.66, 1.73]}, "next_atom_beyond_those_A": 2.95, "Voronoi_volume_A3": 19.2, "moment_muB": -0.02}, "levels": {"r²SCAN": {"highest_filled": {"eV": 1.01, "share_near_the_defect": 0.02}, "lowest_empty": {"eV": 1.06, "share_near_the_defect": 0.04}, "cell_moment_muB": -0.64}}, "over_the_lowest_form_eV": {"r²SCAN": 0.32}}, {"form": "I", "H": {"height_A": 2.75, "neighbours_A": {"Si": [1.63]}, "next_atom_beyond_those_A": 2.66, "Voronoi_volume_A3": 16.6, "Bader_charge_e": -0.62}, "levels": {"r²SCAN": {"highest_filled": {"eV": 0.24, "share_near_the_defect": 0.39}, "lowest_empty": {"eV": 0.94, "share_near_the_defect": 0.01}}}, "over_the_lowest_form_eV": {"r²SCAN": 0.38}}], "main_hops": [{"hop": 1, "between_forms": ["H", "D"], "atoms_that_move_A": [["H", 2.21]], "H_at_the_top": {"height_A": 0.73, "neighbours_A": {"Si": [1.5]}, "next_atom_beyond_those_A": 2.32, "Voronoi_volume_A3": 18.4, "moment_muB": 0.02}, "levels": {"r²SCAN": {"highest_filled": {"eV": 1.01, "share_near_the_defect": 0.03}, "lowest_empty": {"eV": 1.06, "share_near_the_defect": 0.07}, "cell_moment_muB": 0.57}}, "top_over_its_two_ends_eV": {"r²SCAN": [0.1, 0.24]}, "top_over_the_lowest_form_eV": {"r²SCAN": 0.41}}, {"hop": 2, "between_forms": ["C", "G"], "atoms_that_move_A": [["H", 1.85]], "H_at_the_top": {"height_A": 0.58, "neighbours_A": {"Si": [1.5]}, "next_atom_beyond_those_A": 2.28, "Voronoi_volume_A3": 17.4}, "levels": {"r²SCAN": {"highest_filled": {"eV": 0.71, "share_near_the_defect": 0.49}, "lowest_empty": {"eV": 0.94, "share_near_the_defect": 0.01}}}, "top_over_its_two_ends_eV": {"r²SCAN": [0.46, 0.29]}, "top_over_the_lowest_form_eV": {"r²SCAN": 0.55}}, {"hop": 3, "between_forms": ["F", "A"], "atoms_that_move_A": [["H", 1.77]], "H_at_the_top": {"height_A": 2.86, "neighbours_A": {"Si": [1.94, 2.04]}, "next_atom_beyond_those_A": 2.54, "Voronoi_volume_A3": 16.9, "Bader_charge_e": -0.43}, "levels": {"r²SCAN": {"highest_filled": {"eV": 0.29, "share_near_the_defect": 0.43}, "lowest_empty": {"eV": 0.93, "share_near_the_defect": 0.01}}}, "top_over_its_two_ends_eV": {"r²SCAN": [0.33, 0.59]}, "top_over_the_lowest_form_eV": {"r²SCAN": 0.59}}, {"hop": 4, "between_forms": ["H", "E"], "atoms_that_move_A": [["H", 1.93]], "H_at_the_top": {"height_A": 0.69, "neighbours_A": {"Si": [1.5]}, "next_atom_beyond_those_A": 2.03, "Voronoi_volume_A3": 15.7}, "levels": {"r²SCAN": {"highest_filled": {"eV": 0.54, "share_near_the_defect": 0.47}, "lowest_empty": {"eV": 0.93, "share_near_the_defect": 0.01}}, "HSE06": {"highest_filled": {"eV": 0.67, "share_near_the_defect": 0.49}, "lowest_empty": {"eV": 1.29, "share_near_the_defect": 0.01}}}, "top_over_its_two_ends_eV": {"r²SCAN": [0.28, 0.36]}, "top_over_the_lowest_form_eV": {"r²SCAN": 0.6}}, {"hop": 5, "between_forms": ["I", "A"], "atoms_that_move_A": [["H", 1.49]], "H_at_the_top": {"height_A": 2.96, "neighbours_A": {"Si": [2.03, 2.19]}, "next_atom_beyond_those_A": 2.54, "Voronoi_volume_A3": 16.9}, "levels": {"r²SCAN": {"highest_filled": {"eV": 0.16, "share_near_the_defect": 0.46}, "lowest_empty": {"eV": 0.94, "share_near_the_defect": 0.01}}}, "top_over_its_two_ends_eV": {"r²SCAN": [0.23, 0.61]}, "top_over_the_lowest_form_eV": {"r²SCAN": 0.61}}, {"hop": 6, "between_forms": ["G", "D"], "atoms_that_move_A": [["H", 1.85]], "H_at_the_top": {"height_A": 0.49, "neighbours_A": {"Si": [1.5]}, "next_atom_beyond_those_A": 2.2, "Voronoi_volume_A3": 17.2}, "levels": {"r²SCAN": {"highest_filled": {"eV": 0.6, "share_near_the_defect": 0.5}, "lowest_empty": {"eV": 0.93, "share_near_the_defect": 0.01}}, "HSE06": {"highest_filled": {"eV": 0.76, "share_near_the_defect": 0.53}, "lowest_empty": {"eV": 1.29, "share_near_the_defect": 0.01}}}, "top_over_its_two_ends_eV": {"r²SCAN": [0.37, 0.46]}, "top_over_the_lowest_form_eV": {"r²SCAN": 0.64}}, {"hop": 7, "between_forms": ["I", "D"], "atoms_that_move_A": [["H", 1.76]], "H_at_the_top": {"height_A": 2.09, "neighbours_A": {"Si": [2.06, 2.13, 2.52, 2.6, 2.6, 2.62]}, "next_atom_beyond_those_A": 3.17, "Voronoi_volume_A3": 16.4, "Bader_charge_e": -0.41}, "levels": {"r²SCAN": {"highest_filled": {"eV": 0.2, "share_near_the_defect": 0.47}, "lowest_empty": {"eV": 0.92, "share_near_the_defect": 0.01}}, "HSE06": {"highest_filled": {"eV": 0.28, "share_near_the_defect": 0.49}, "lowest_empty": {"eV": 1.28, "share_near_the_defect": 0.01}}}, "top_over_its_two_ends_eV": {"r²SCAN": [0.29, 0.5]}, "top_over_the_lowest_form_eV": {"r²SCAN": 0.67}}], "lowest_route_along_[001]": {"hops_in_a_repeat": 6, "repeat_A": {"[001]": 5.44, "[1-50]": 0.0}, "highest_hop": 7, "migration_barrier_eV": {"r²SCAN": 0.67, "HSE06": 0.68, "DD-PBE0": 0.63, "PBEsol": 0.64}}, "lowest_route_along_[1-50]": {"hops_in_a_repeat": 10, "repeat_A": {"[001]": 0.0, "[1-50]": 13.88}, "highest_hop": 6, "migration_barrier_eV": {"r²SCAN": 0.64, "HSE06": 0.68, "DD-PBE0": 0.63, "PBEsol": 0.64}}}], "result": {"in the perfect crystal": {"migration_barrier_eV": {"r²SCAN": 0.42, "HSE06": 0.46, "DD-PBE0": 0.42, "PBEsol": 0.34}}, "along [001]": {"migration_barrier_eV": {"r²SCAN": 0.67, "HSE06": 0.68, "DD-PBE0": 0.63, "PBEsol": 0.64}}, "along [1-50]": {"migration_barrier_eV": {"r²SCAN": 0.64, "HSE06": 0.68, "DD-PBE0": 0.63, "PBEsol": 0.64}}, "easiest_direction_less_the_perfect_crystal_eV": {"r²SCAN": 0.22, "HSE06": 0.22, "DD-PBE0": 0.21, "PBEsol": 0.3}, "agreement": "The methods agree on the sign. In r²SCAN, HSE06, DD-PBE0 and PBEsol the migration barrier is higher along the boundary. They span 0.09 eV, or 30% of the largest. A charged cell gives no segregation energy, so this doesn't say whether the boundary carries more or less than the crystal. A barrier can be higher only because the defect is bound.", "log10_rates": {"about": "The common logarithm of (kT/h) exp(−E/kT), per second, with that migration barrier as E. The prefactor is assumed, and entropies and correlation are left out, so it may be off by a few powers of ten. It's for a defect that is already there.", "at_400_C": {"easiest direction": {"r²SCAN": 8.4, "HSE06": 8.1, "DD-PBE0": 8.4, "PBEsol": 8.4, "spread": 0.3}, "perfect crystal": {"r²SCAN": 10.0, "HSE06": 9.7, "DD-PBE0": 10.0, "PBEsol": 10.6, "spread": 0.9}}, "at_1000_C": {"easiest direction": {"r²SCAN": 10.9, "HSE06": 10.7, "DD-PBE0": 10.9, "PBEsol": 10.9, "spread": 0.2}, "perfect crystal": {"r²SCAN": 11.8, "HSE06": 11.6, "DD-PBE0": 11.8, "PBEsol": 12.1, "spread": 0.5}}}}, "structures": {"of": "H as an interstitial, at the boundary, relaxed in r²SCAN", "cell_A": [[10.8885, 0.0, 0.0], [5.4442, 13.8801, 0.0], [0.0, 0.0, 31.4618]], "boundary_at_z_A": 15.73, "symbols": "Si Si Si Si Si Si Si Si Si Si Si Si Si Si Si Si Si Si Si Si Si Si Si Si Si Si Si Si Si Si Si Si Si Si Si Si Si Si Si Si Si Si Si Si Si Si Si Si Si Si Si Si Si Si Si Si Si Si Si Si Si Si Si Si Si Si Si Si Si Si Si Si Si Si Si Si Si Si Si Si Si Si Si Si Si Si Si Si Si Si Si Si Si Si Si Si Si Si Si Si Si Si Si Si Si Si Si Si Si Si Si Si Si Si Si Si Si Si Si Si Si Si Si Si Si Si Si Si Si Si Si Si Si Si Si Si Si Si Si Si Si Si Si Si Si Si Si Si Si Si Si Si Si Si Si Si Si Si Si Si Si Si Si Si Si Si Si Si Si Si Si Si Si Si Si Si Si Si Si Si Si Si Si Si Si Si Si Si Si Si Si Si Si Si Si Si Si Si Si Si Si Si Si Si Si Si Si Si Si Si Si Si Si Si Si Si Si Si Si Si Si Si Si Si Si Si Si Si Si Si Si Si H", "lowest_form_A": [[5.05, 6.43, 0.22], [0.36, 10.15, 0.28], [4.03, 8.54, 0.52], [3.3, 4.96, 0.94], [0.46, 2.3, 1.01], [1.53, 6.3, 1.74], [2.56, 12.92, 1.99], [0.16, 5.98, 29.47], [1.19, 13.24, 29.72], [2.26, 9.24, 30.45], [4.87, 11.9, 30.52], [4.14, 1.6, 30.94], [2.37, 3.21, 31.18], [3.12, 13.37, 31.24], [10.49, 6.43, 0.22], [5.8, 10.15, 0.28], [9.47, 8.54, 0.52], [8.74, 4.96, 0.94], [5.91, 2.3, 1.01], [6.97, 6.3, 1.74], [8.01, 12.92, 1.99], [5.6, 5.98, 29.47], [6.64, 13.24, 29.72], [7.7, 9.24, 30.45], [10.32, 11.9, 30.52], [9.58, 1.6, 30.94], [7.81, 3.21, 31.18], [8.56, 13.37, 31.24], [0.87, 11.19, 2.31], [4.55, 3.7, 2.42], [2.96, 8.02, 2.62], [1.58, 1.04, 2.75], [4.43, 12.28, 3.32], [0.37, 5.3, 3.49], [1.79, 9.67, 3.84], [3.06, 2.57, 3.85], [4.37, 6.98, 4.3], [0.26, 0.05, 4.42], [3.16, 11.18, 4.99], [1.77, 4.22, 4.99], [0.35, 8.57, 5.37], [4.38, 1.6, 5.54], [1.71, 12.81, 5.95], [3.08, 5.89, 5.97], [0.35, 3.18, 6.57], [4.5, 10.13, 6.58], [1.7, 7.49, 7.01], [3.05, 0.5, 7.11], [4.43, 4.83, 7.58], [0.38, 11.77, 7.62], [3.1, 9.06, 8.12], [1.71, 2.1, 8.17], [0.33, 6.43, 8.62], [4.44, 13.33, 8.7], [1.78, 10.69, 9.17], [3.07, 3.74, 9.18], [0.36, 1.04, 9.77], [4.43, 8.01, 9.79], [1.66, 5.34, 10.2], [3.1, 12.26, 10.33], [4.47, 2.7, 10.78], [0.42, 9.61, 10.73], [2.98, 6.88, 11.32], [1.69, 13.87, 11.37], [0.34, 4.37, 11.88], [4.51, 11.16, 11.89], [3.12, 1.58, 12.32], [1.7, 8.54, 12.4], [4.3, 5.9, 12.98], [0.66, 12.44, 13.0], [1.82, 3.22, 13.32], [3.57, 9.65, 13.42], [5.26, 7.92, 13.74], [4.23, 0.45, 14.03], [3.17, 4.63, 14.71], [0.53, 2.0, 14.8], [1.31, 12.3, 15.29], [3.08, 10.69, 15.48], [2.31, 0.57, 15.51], [0.39, 7.46, 15.95], [5.07, 3.7, 15.99], [1.4, 5.35, 16.24], [2.14, 8.92, 16.68], [4.98, 11.59, 16.75], [3.91, 7.58, 17.47], [2.86, 0.97, 17.73], [4.56, 2.68, 18.04], [0.88, 10.2, 18.14], [2.47, 5.86, 18.34], [3.85, 12.85, 18.48], [1.0, 1.61, 19.07], [5.07, 8.58, 19.22], [3.64, 4.21, 19.56], [2.38, 11.32, 19.58], [1.06, 6.9, 20.03], [5.17, 13.83, 20.15], [2.27, 2.71, 20.72], [3.67, 9.66, 20.71], [5.09, 5.31, 21.1], [1.05, 12.29, 21.27], [3.73, 1.07, 21.68], [2.35, 7.99, 21.69], [5.08, 10.69, 22.3], [0.93, 3.76, 22.3], [3.74, 6.39, 22.74], [2.39, 13.39, 22.83], [1.0, 9.04, 23.3], [5.06, 2.11, 23.34], [2.33, 4.83, 23.85], [3.72, 11.78, 23.89], [5.11, 7.44, 24.36], [1.02, 0.56, 24.45], [3.66, 3.2, 24.89], [2.37, 10.13, 24.89], [5.08, 12.84, 25.5], [1.01, 5.88, 25.51], [3.78, 8.54, 25.92], [2.37, 1.64, 26.09], [0.95, 11.16, 26.48], [5.0, 4.24, 26.48], [2.46, 7.0, 27.05], [3.79, 0.04, 27.16], [5.11, 9.51, 27.61], [0.93, 2.73, 27.62], [2.35, 12.24, 27.97], [3.73, 5.34, 28.14], [1.14, 7.98, 28.71], [5.2, 1.08, 28.85], [3.62, 10.64, 29.05], [1.86, 4.25, 29.15], [6.31, 11.19, 2.31], [9.99, 3.7, 2.41], [8.41, 8.02, 2.62], [7.03, 1.04, 2.75], [9.88, 12.28, 3.32], [5.81, 5.3, 3.49], [7.24, 9.67, 3.84], [8.5, 2.57, 3.85], [9.82, 6.98, 4.3], [5.7, 0.06, 4.42], [8.62, 11.18, 4.98], [7.21, 4.22, 4.98], [5.79, 8.57, 5.37], [9.83, 1.6, 5.53], [7.16, 12.81, 5.94], [8.53, 5.9, 5.97], [5.8, 3.2, 6.57], [9.95, 10.13, 6.58], [7.14, 7.49, 7.01], [8.49, 0.5, 7.1], [9.88, 4.83, 7.56], [5.84, 11.77, 7.6], [8.55, 9.05, 8.12], [7.15, 2.1, 8.16], [5.77, 6.45, 8.63], [9.86, 13.33, 8.73], [7.23, 10.69, 9.16], [8.51, 3.75, 9.16], [5.8, 1.06, 9.76], [9.87, 7.98, 9.77], [7.1, 5.34, 10.2], [8.51, 12.26, 10.37], [9.94, 2.73, 10.74], [5.89, 9.65, 10.75], [8.42, 6.88, 11.32], [7.09, 13.85, 11.44], [5.77, 4.36, 11.89], [9.95, 11.13, 11.87], [8.54, 1.66, 12.23], [7.15, 8.54, 12.42], [9.74, 5.9, 12.98], [5.68, 12.8, 13.12], [7.24, 3.22, 13.33], [9.02, 9.64, 13.42], [10.72, 7.91, 13.73], [9.68, 0.64, 13.99], [8.6, 4.65, 14.72], [5.94, 1.92, 14.75], [6.74, 12.33, 15.23], [8.51, 10.71, 15.43], [7.75, 0.54, 15.5], [5.83, 7.46, 15.95], [10.5, 3.76, 16.01], [6.83, 5.34, 16.25], [7.59, 8.93, 16.66], [10.4, 11.6, 16.75], [9.35, 7.59, 17.46], [8.32, 0.98, 17.72], [10.02, 2.7, 18.04], [6.34, 10.19, 18.15], [7.92, 5.86, 18.34], [9.28, 12.85, 18.48], [6.45, 1.6, 19.05], [10.51, 8.58, 19.22], [9.09, 4.22, 19.57], [7.82, 11.31, 19.59], [6.51, 6.9, 20.03], [10.62, 13.83, 20.14], [7.72, 2.7, 20.71], [9.12, 9.66, 20.72], [10.53, 5.31, 21.1], [6.49, 12.29, 21.27], [9.17, 1.07, 21.68], [7.8, 7.98, 21.7], [10.53, 10.69, 22.3], [6.38, 3.75, 22.3], [9.19, 6.39, 22.74], [7.83, 13.39, 22.83], [6.45, 9.04, 23.3], [10.5, 2.12, 23.34], [7.78, 4.83, 23.85], [9.17, 11.78, 23.89], [10.56, 7.44, 24.36], [6.46, 0.56, 24.45], [9.1, 3.2, 24.89], [7.81, 10.13, 24.89], [10.52, 12.84, 25.5], [6.45, 5.88, 25.51], [9.22, 8.54, 25.92], [7.81, 1.64, 26.09], [6.4, 11.16, 26.48], [10.44, 4.24, 26.48], [7.9, 7.0, 27.04], [9.23, 0.04, 27.16], [10.55, 9.51, 27.61], [6.37, 2.73, 27.62], [7.8, 12.25, 27.97], [9.18, 5.34, 28.14], [6.58, 7.98, 28.71], [10.65, 1.08, 28.85], [9.06, 10.64, 29.05], [7.3, 4.25, 29.15], [1.78, 11.44, 12.63]], "top_of_the_easiest_route_A": [[5.05, 6.43, 0.22], [0.36, 10.15, 0.28], [4.03, 8.54, 0.52], [3.3, 4.96, 0.94], [0.46, 2.3, 1.01], [1.53, 6.3, 1.74], [2.56, 12.92, 1.99], [0.16, 5.98, 29.47], [1.19, 13.24, 29.72], [2.26, 9.24, 30.45], [4.87, 11.9, 30.52], [4.14, 1.6, 30.94], [2.37, 3.21, 31.18], [3.12, 13.37, 31.24], [10.49, 6.43, 0.22], [5.8, 10.15, 0.28], [9.47, 8.54, 0.52], [8.74, 4.96, 0.94], [5.91, 2.3, 1.01], [6.97, 6.3, 1.74], [8.01, 12.92, 1.99], [5.6, 5.98, 29.47], [6.64, 13.24, 29.72], [7.7, 9.24, 30.45], [10.32, 11.9, 30.52], [9.58, 1.6, 30.94], [7.81, 3.21, 31.18], [8.56, 13.37, 31.24], [0.86, 11.2, 2.31], [4.54, 3.69, 2.41], [2.96, 8.03, 2.61], [1.57, 1.04, 2.75], [4.43, 12.28, 3.32], [0.36, 5.31, 3.49], [1.78, 9.67, 3.83], [3.04, 2.58, 3.84], [4.36, 6.98, 4.3], [0.25, 0.06, 4.42], [3.15, 11.18, 4.98], [1.75, 4.22, 4.98], [0.33, 8.58, 5.36], [4.35, 1.6, 5.52], [1.69, 12.81, 5.94], [3.06, 5.91, 5.96], [0.33, 3.2, 6.56], [4.48, 10.14, 6.57], [1.67, 7.5, 7.0], [3.02, 0.5, 7.1], [4.41, 4.85, 7.56], [0.36, 11.78, 7.61], [3.08, 9.06, 8.11], [1.69, 2.11, 8.16], [0.3, 6.46, 8.61], [4.39, 13.32, 8.72], [1.76, 10.7, 9.16], [3.05, 3.76, 9.15], [0.32, 1.04, 9.75], [4.4, 8.01, 9.77], [1.64, 5.36, 10.17], [3.05, 12.26, 10.38], [4.46, 2.73, 10.74], [0.42, 9.66, 10.76], [2.96, 6.89, 11.31], [1.62, 13.86, 11.44], [0.19, 4.36, 11.73], [4.5, 11.15, 11.91], [3.02, 1.67, 12.22], [1.7, 8.55, 12.41], [4.23, 5.86, 12.99], [0.2, 12.86, 13.13], [1.62, 3.26, 13.15], [3.59, 9.62, 13.44], [5.26, 7.85, 13.76], [4.22, 0.75, 13.99], [2.96, 4.54, 14.51], [0.55, 1.99, 14.76], [1.3, 12.32, 15.21], [3.09, 10.71, 15.44], [2.33, 0.59, 15.51], [0.42, 7.46, 15.96], [5.41, 3.76, 16.35], [1.44, 5.34, 16.17], [2.19, 8.92, 16.66], [5.0, 11.61, 16.74], [3.96, 7.57, 17.47], [2.93, 0.98, 17.73], [4.68, 2.63, 18.2], [0.95, 10.21, 18.14], [2.53, 5.84, 18.29], [3.9, 12.86, 18.48], [1.05, 1.62, 19.05], [5.11, 8.59, 19.22], [3.69, 4.23, 19.6], [2.43, 11.32, 19.59], [1.12, 6.88, 20.01], [5.23, 13.84, 20.15], [2.31, 2.71, 20.73], [3.71, 9.66, 20.72], [5.14, 5.32, 21.11], [1.09, 12.25, 21.29], [3.76, 1.07, 21.69], [2.39, 7.98, 21.69], [5.12, 10.7, 22.3], [0.98, 3.75, 22.32], [3.78, 6.4, 22.75], [2.42, 13.39, 22.84], [1.04, 9.02, 23.3], [5.09, 2.11, 23.34], [2.37, 4.84, 23.86], [3.76, 11.78, 23.9], [5.14, 7.44, 24.36], [1.05, 0.55, 24.47], [3.69, 3.19, 24.9], [2.39, 10.13, 24.89], [5.1, 12.84, 25.5], [1.03, 5.87, 25.52], [3.8, 8.54, 25.93], [2.39, 1.64, 26.1], [0.97, 11.16, 26.48], [5.02, 4.24, 26.48], [2.48, 7.0, 27.05], [3.81, 0.04, 27.17], [5.12, 9.52, 27.62], [0.94, 2.73, 27.63], [2.36, 12.25, 27.97], [3.74, 5.34, 28.14], [1.14, 7.98, 28.71], [5.21, 1.09, 28.85], [3.62, 10.63, 29.05], [1.86, 4.26, 29.15], [6.3, 11.2, 2.31], [9.99, 3.69, 2.41], [8.4, 8.03, 2.61], [7.02, 1.04, 2.75], [9.87, 12.28, 3.32], [5.8, 5.31, 3.49], [7.22, 9.67, 3.84], [8.49, 2.57, 3.85], [9.81, 6.99, 4.29], [5.69, 0.06, 4.41], [8.59, 11.18, 4.98], [7.2, 4.22, 4.98], [5.78, 8.58, 5.37], [9.81, 1.6, 5.54], [7.14, 12.81, 5.95], [8.51, 5.9, 5.96], [5.75, 3.19, 6.54], [9.93, 10.14, 6.57], [7.12, 7.49, 7.0], [8.47, 0.5, 7.1], [9.85, 4.85, 7.56], [5.8, 11.77, 7.61], [8.53, 9.05, 8.12], [7.1, 2.09, 8.12], [5.75, 6.46, 8.62], [9.84, 13.33, 8.72], [7.2, 10.68, 9.16], [8.44, 3.75, 9.1], [5.77, 1.05, 9.76], [9.86, 8.02, 9.79], [7.07, 5.35, 10.18], [8.49, 12.25, 10.36], [9.82, 2.7, 10.66], [5.86, 9.64, 10.75], [8.4, 6.89, 11.31], [7.07, 13.84, 11.42], [5.74, 4.38, 11.87], [9.93, 11.18, 11.91], [8.49, 1.66, 12.25], [7.12, 8.53, 12.41], [9.75, 5.92, 12.95], [5.67, 12.81, 13.12], [7.25, 3.3, 13.32], [9.01, 9.63, 13.42], [10.73, 7.91, 13.74], [9.66, 0.65, 14.0], [8.69, 4.66, 14.7], [5.98, 2.07, 14.82], [6.78, 12.33, 15.22], [8.54, 10.7, 15.44], [7.74, 0.57, 15.51], [5.9, 7.42, 15.96], [10.56, 3.75, 16.0], [7.1, 5.4, 16.33], [7.62, 8.94, 16.68], [10.45, 11.59, 16.75], [9.43, 7.66, 17.5], [8.35, 0.97, 17.73], [10.05, 2.7, 18.03], [6.36, 10.2, 18.14], [8.06, 5.94, 18.41], [9.33, 12.84, 18.49], [6.53, 1.54, 19.15], [10.59, 8.62, 19.25], [9.15, 4.22, 19.59], [7.86, 11.31, 19.59], [6.56, 6.92, 20.04], [10.66, 13.78, 20.18], [7.78, 2.71, 20.75], [9.16, 9.67, 20.73], [10.59, 5.31, 21.11], [6.53, 12.29, 21.27], [9.23, 1.07, 21.7], [7.84, 7.99, 21.71], [10.56, 10.68, 22.32], [6.42, 3.76, 22.32], [9.22, 6.39, 22.74], [7.86, 13.39, 22.84], [6.48, 9.05, 23.31], [10.54, 2.11, 23.36], [7.81, 4.83, 23.86], [9.2, 11.78, 23.9], [10.58, 7.43, 24.37], [6.49, 0.55, 24.46], [9.13, 3.19, 24.9], [7.84, 10.14, 24.9], [10.55, 12.84, 25.5], [6.48, 5.88, 25.52], [9.24, 8.54, 25.93], [7.83, 1.64, 26.1], [6.41, 11.16, 26.48], [10.46, 4.24, 26.48], [7.92, 7.0, 27.05], [9.25, 0.04, 27.17], [10.56, 9.52, 27.61], [6.39, 2.73, 27.63], [7.81, 12.25, 27.98], [9.18, 5.34, 28.14], [6.59, 7.98, 28.71], [10.65, 1.08, 28.85], [9.07, 10.63, 29.05], [7.31, 4.26, 29.15], [4.34, 4.8, 16.22]]}, "run_times": ["search for forms and paths on the learned potential PET-MAD (233 atoms): 5,289 s on 16 vCPUs (AMD EPYC).", "r²SCAN relaxations of forms, paths and saddles in the DFT code, 106 runs (217 to 233 atoms): 159 to 3,645 s each on 16 vCPUs (AMD EPYC, AMD EPYC 9755, Intel Xeon, Intel Xeon 6975P-C).", "search for forms and paths on the learned potential PET-MAD, 10 runs (217 to 233 atoms): 4 to 1,608 s each on 8 vCPUs (AMD EPYC, Intel Xeon).", "r²SCAN single point, with a search for lower electronic states, in the DFT code, 16 runs (233 atoms): 639 to 2,839 s each on 16 vCPUs (AMD EPYC, Intel Xeon).", "HSE06 stresses of the perfect crystal, for its lattice, in the DFT code (2 atoms): 7 s on 16 vCPUs (AMD EPYC).", "HSE06 single point, with a search for lower electronic states, in the DFT code, 5 runs (233 atoms): 55 to 65 s each on one H100.", "r²SCAN electronic permittivity of the perfect crystal (2 atoms): 3 s on 16 vCPUs (AMD EPYC).", "DD-PBE0 stresses of the perfect crystal, for its lattice, in the DFT code (2 atoms): 12 s on 16 vCPUs (AMD EPYC).", "DD-PBE0 single point, with a search for lower electronic states, in the DFT code, 5 runs (233 atoms): 64 to 78 s each on one H100.", "PBEsol stresses of the perfect crystal, for its lattice, in the DFT code (2 atoms): 3 s on 16 vCPUs (AMD EPYC).", "PBEsol single point, with a search for lower electronic states, in the DFT code, 2 runs (233 atoms): 693 to 1,310 s each on 16 vCPUs (Intel Xeon).", "PBEsol single point, with a search for lower electronic states, in the DFT code, in which at least one calculation stopped for want of memory, 3 runs: 433 to 1,200 s each on 16 vCPUs (AMD EPYC, Intel Xeon).", "PBEsol single point, with a search for lower electronic states, in the DFT code, 3 runs (233 atoms): 277 to 1,308 s each on 32 vCPUs (Intel Xeon).", "r²SCAN single point, with a search for lower electronic states, in the DFT code, 4 runs (217 to 232 atoms): 17 to 21 s each on one H200.", "HSE06 single point, with a search for lower electronic states, in the DFT code, 4 runs (216 to 232 atoms): 40 to 51 s each on one H200.", "DD-PBE0 single point, with a search for lower electronic states, in the DFT code, 4 runs (216 to 232 atoms): 43 to 56 s each on one H200.", "PBEsol single point, with a search for lower electronic states, in the DFT code, 4 runs (216 to 232 atoms): 12 to 17 s each on one H200.", "r²SCAN band edges of the perfect crystal (2 atoms): 3 s on 16 vCPUs (AMD EPYC).", "HSE06 band edges of the perfect crystal (2 atoms): 5 s on 16 vCPUs (AMD EPYC).", "DD-PBE0 band edges of the perfect crystal (2 atoms): 6 s on 16 vCPUs (AMD EPYC).", "PBEsol band edges of the perfect crystal (2 atoms): 3 s on 16 vCPUs (AMD EPYC).", "r²SCAN single point, with a search for lower electronic states, in the DFT code (216 atoms): 17 s on one H100."]}